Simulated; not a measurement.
{"reaction": "Pt(CH3)3Cp + CH3OH → Pt(CH3O)(CH3)2Cp + CH4", "what": "Protolysis in the gas: the CH3O of CH3OH takes the place of CH3 on Pt, and that leaves with its H.", "abbreviations": {"Cp": "cyclopentadienyl, C5H5"}, "about": "One reaction of two uncharged molecules in the gas. The first is a precursor for atomic layer or chemical vapour deposition, a fragment of one or the product of its earlier exchanges, and the other a co-reactant, etchant, by-product or radical that it may meet. Such reactions run where doses overlap, and are only analogues of those on a surface. The reaction was listed by rule, so the same pair may react faster in another way, and its molecules may never have been made. Each is taken as a monomer, though some, such as BH3 and many of Al's, dimerise. Formulas show which atoms are joined, and no multiple bonds.", "method": {"program": "PySCF 2.15.1, in Gaussian basis sets with density fitting. Elements beyond Kr have scalar-relativistic core potentials, and lighter ones no relativity.", "search": "The learned potential OrbMol-v2 searched each molecule's shapes, conformers and spins. It sought the path from random guesses with the bonds half made, and by drawing the free molecules together, and followed each saddle down on both sides. Isomers of one complex are taken to interconvert freely.", "structures": "The lowest few forms of each molecule and the lowest path's saddles were relaxed in ωB97X-D3(BJ), in def2-TZVP with def2-SVP on C and H. So were that path's intermediates, and the reactants' complex and the deepest one where the potential binds them by over 34 kJ/mol, in one whole spin. That functional also gave the harmonic vibrations (by finite differences), the dipoles, the Mayer bond orders and the Hirshfeld charges, whose free atoms are spherical, spin-restricted Hartree–Fock ones.", "energies": "Single points on those structures in def2-TZVPD, with no counterpoise correction. ωB97M-V is the main method, and each molecule has the spin that is lowest in it. Open shells are unrestricted, and so is a singlet saddle, pair's complex or molecule with a partly filled d shell, where ωB97X-D3(BJ) finds that lower. Those states were tested for stability only in that functional, from which the others start. The d⁰ molecules of Cr, Ru and Os were tested too, unless a doubt says otherwise, but are taken as open shells only where all four functionals prefer that by 8 kJ/mol or more, since exact exchange favours it. Other singlet molecules are restricted and untested. r²SCAN has no exact exchange, and usually puts barriers too low. Spin–orbit coupling is left out, but for the levels of free O, OH and halogen atoms, which are from separate first-order PBE0 runs in our DFT code.", "thermal_terms": "Ideal gases at 1 bar, of rigid rotors with unscaled harmonic vibrations, each in one conformer. The entropy of modes under about 100 cm⁻¹ is damped by Grimme's formula. All the methods share these terms.", "rates": "Transition-state theory from the free reactants over each saddle, with Eckart's tunnelling. That is in series with their meeting, as hard spheres 5 Å across, and with the products' parting, by detailed balance with such a meeting (or for a single product, with its falling apart at kT/h). They're forward rates, in the limit of high pressure, with any complex in a steady state. An error of 10 kJ/mol changes one eightfold at 300 °C. The shared entropies' error can be tenfold too, and isn't in the spread."}, "known_errors": ["Against measurements on small molecules, ωB97M-V missed three of our five marks. Its reaction enthalpies are off by 7 kJ/mol on average (8%) in 27 cases with no transition metal, which passed, and by 20 (24%) in 14 with one, which missed. Its 16 rates of abstraction are off threefold on average, which passed. Its 12 other rates are off twentyfold, and their changes between like cases by 106%, which missed. The worst are its only two of transition metals: Ti(NMe2)4 with NH3 is ten million times too slow, for no known reason, and Fe(CO)4 with H2, which changes spin, 20,000 times too fast. Its 20 activation energies are off by 7 kJ/mol (42%), which missed. In that order CCSD(T), which lacks that Ti case, is off by 6%, 16%, elevenfold, eightfold and 21%. Four more cases have no calculated rate. Nearly all the rates are of silanes and germanes, and none is of Mo, W, Ru, Rh or Ir, nor of an exchange between centres, a silylation, an addition to an oxo or a transfer of O.", "In 47 random cases with a rate, most of them small, a separate search from other random starts gave one over ten times higher in 1 (2%), by 300,000 times, and over ten times lower in 2.", "DFT refines only the potential's lowest saddle for a stage, unless that fails. "], "molecules": {"Pt(CH3)3Cp": {"spin": "singlet", "reacting_bonds": ["Pt–C 2.05 Å, order 0.94"], "charges_e": ["Pt +0.49"], "dipole_D": 1.34, "symmetry_number": 1}, "CH3OH": {"spin": "singlet", "reacting_bonds": ["H–O 0.96 Å, order 0.98"], "dipole_D": 1.78, "symmetry_number": 1}, "Pt(CH3O)(CH3)2Cp": {"spin": "singlet", "reacting_bonds": ["Pt–O 1.99 Å, order 0.73"], "charges_e": ["Pt +0.54"], "dipole_D": 3.4, "symmetry_number": 1}, "CH4": {"spin": "singlet", "reacting_bonds": ["H–C 1.10 Å, order 1.00"], "dipole_D": 0.0, "symmetry_number": 12}}, "reaction_enthalpy_at_298_K_kJ_mol": {"ωB97M-V": 25.4, "PW6B95-D3(BJ)": 19.9, "PBE0-D3(BJ)": 26.6, "r²SCAN-D4": 10.4, "range": "16.2 kJ/mol, 79% of their mean size", "signs": "agree"}, "of_which_zero_point_kJ_mol": -3.6, "reaction_entropy_at_298_K_J_mol_K": -37.3, "ωB97M-V_reaction_free_energy_at_1_bar_kJ_mol": {"100 °C": 39.2, "200 °C": 42.7, "300 °C": 46.2, "400 °C": 49.7}, "paths": [{"whole_spin": "singlet", "tries": 176, "path": "The lowest found. A lower one may exist.", "stages": [{"saddle_between": "the reactants' complex and the products' complex, by descents on the potential, whose saddle is like this one", "imaginary_mode_cm-1": "1301i", "enthalpy_over_the_free_reactants_at_298_K_kJ_mol": {"ωB97M-V": 182.1, "PW6B95-D3(BJ)": 184.1, "PBE0-D3(BJ)": 167.7, "r²SCAN-D4": 146.7, "range": "37.4 kJ/mol, 22% of their mean size", "signs": "agree"}, "of_which_zero_point_kJ_mol": -9.9, "entropy_at_298_K_J_mol_K": -168.8, "parting": ["Pt–C 2.34 Å, order 0.43", "H–O 1.33 Å, order 0.34"], "forming": ["Pt–O 2.17 Å, order 0.37", "H–C 1.34 Å, order 0.52"], "charge_on_the_first_reactants_atoms_e": 0.2, "structure_Å": "Pt 0.00 0.00 0.00; C 1.49 0.95 1.53; H 2.46 0.90 1.00; H 1.71 0.85 2.61; H 1.05 1.95 1.41; C 0.32 1.40 -1.43; H 1.28 1.91 -1.24; H 0.35 0.99 -2.45; H -0.49 2.15 -1.39; C 1.43 -1.15 -0.83; H 1.56 -1.99 -0.13; H 2.35 -0.56 -0.91; H 1.11 -1.49 -1.82; C -1.80 -2.12 -0.72; H -1.19 -3.00 -0.91; C -2.89 -2.07 0.08; H -3.33 -2.89 0.64; C -3.38 -0.68 0.11; H -4.25 -0.34 0.67; C -2.59 0.09 -0.69; H -2.74 1.14 -0.92; C -1.48 -0.76 -1.21; H -1.22 -0.66 -2.28; C -0.93 -1.04 2.75; H -1.94 -1.30 2.41; H -0.70 -1.65 3.65; H -0.95 0.03 3.07; O 0.04 -1.27 1.76; H 0.84 -0.20 1.71"}]}], "rates": {"°C": [100, 200, 300, 400], "log10_rate_constant_cm3_per_molecule_and_s": {"ωB97M-V": [-40.2, -34.9, -31.3, -28.8], "PW6B95-D3(BJ)": [-40.5, -35.1, -31.5, -29.0], "PBE0-D3(BJ)": [-38.2, -33.3, -30.0, -27.7], "r²SCAN-D4": [-35.2, -31.0, -28.1, -26.0], "range": [5.3, 4.1, 3.4, 3.0]}, "ωB97M-V_log10_chance_per_collision": [-30.8, -25.5, -22.0, -19.5], "ωB97M-V_limited_at_300_°C_by": "a saddle", "ωB97M-V_tunnelling_factor_at_the_highest_saddle": [3.8, 2.1, 1.6, 1.4]}, "run_times": ["search over shapes, conformers and spins, with the learned potential OrbMol-v2, 4 runs (5 to 24 atoms): 9 to 224 s each on 4 vCPUs (AMD EPYC, Intel Xeon).", "ωB97X-D3(BJ) relaxations and vibrations, and single points in four functionals, in PySCF, 2 runs (23 to 24 atoms): 1,538 to 2,709 s each on 8 vCPUs (AMD EPYC).", "ωB97X-D3(BJ) relaxations and vibrations, and single points in four functionals, in PySCF, 2 runs (5 to 6 atoms): 15 to 31 s each on 4 vCPUs (AMD EPYC).", "search for a reaction's path, with the learned potential OrbMol-v2, 2 runs (29 atoms): 1,366 to 1,729 s each on 16 vCPUs (AMD EPYC).", "ωB97X-D3(BJ) saddle search and vibrations, and single points in four functionals, in PySCF (29 atoms): 3,501 s on 8 vCPUs (AMD EPYC)."]}